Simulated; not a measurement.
{"series": "Paramagnetic pairs with S on a site of As in zinc-blende GaAs, at the charge +1", "what_changes": "its partner (a small v is a vacancy)", "about": "These values are gathered from the members' own records, and the series may have further members that aren't given here. A pair of members is compared in the methods that have both. The methods disagree on it if two put it in opposite orders, each by more than any stated margin, and it's otherwise too close to tell if one is within that margin. Signs are counted likewise. A percentage is null where the mean size is within the margin. Agreement between methods doesn't show that they're right.", "quantities": [{"quantity": "the principal hyperfine coupling of ⁷⁵As, for the shell and along the axis where it's largest in HSE06, in MHz", "methods_and_checks": ["These are calculated by DFT in VASP, in HSE06, a dielectric-dependent PBE0, r²SCAN and PBEsol, all at HSE06's static structure, with no spin–orbit coupling. Even in the hybrids, a small isotropic part can be off by tens of per cent or more for that reason, as each record's tests on radicals show. Each cell has one k-point. For the same spin density a coupling goes as 1/S. Against measured couplings, HSE06's median error in size was 7% for nuclei other than transition-metal guests' own, which passed our check, and 39% for those, which missed it: d³ and d⁵ ions were too small, and the d⁷ and d⁸ ions of Co, Ni and Cu too large."], "members": [{"member": "Ga_As, S = 1", "note": "another state is close", "HSE06": 46.1, "DD-PBE0": 41.5, "r²SCAN": 50.7, "PBEsol": 40.4}, {"member": "H_i, S = 1/2", "note": "never the lowest charge", "HSE06": 51.0, "DD-PBE0": 47.5, "r²SCAN": 59.5, "PBEsol": 47.4}, {"member": "O_As, S = 1/2", "note": "never the lowest charge", "HSE06": 178.0, "DD-PBE0": 161.0, "r²SCAN": 177.0, "PBEsol": 146.0}], "agreement": {"margin": 1.0, "all methods": {"on_each_member's_sign": {"agree": 3, "disagree": 0}, "on_each_pair's_order": {"agree": 3, "disagree": 0}}, "DD-PBE0 against HSE06": {"on_each_member's_sign": {"agree": 3, "disagree": 0}, "on_each_pair's_order": {"agree": 3, "disagree": 0}, "mean_difference": -8.37, "mean_absolute_difference_as_percent_of_the_mean_size": 9.1, "mean_absolute_difference_in_changes_between_members_as_percent_of_their_mean_size": 10.2}, "r²SCAN against HSE06": {"on_each_member's_sign": {"agree": 3, "disagree": 0}, "on_each_pair's_order": {"agree": 3, "disagree": 0}, "mean_difference": 4.03, "mean_absolute_difference_as_percent_of_the_mean_size": 5.1, "mean_absolute_difference_in_changes_between_members_as_percent_of_their_mean_size": 7.2}, "PBEsol against HSE06": {"on_each_member's_sign": {"agree": 3, "disagree": 0}, "on_each_pair's_order": {"agree": 3, "disagree": 0}, "mean_difference": -13.8, "mean_absolute_difference_as_percent_of_the_mean_size": 15.0, "mean_absolute_difference_in_changes_between_members_as_percent_of_their_mean_size": 21.5}}}, {"quantity": "the principal hyperfine coupling of ⁶⁹Ga, for the shell and along the axis where it's largest in HSE06, in MHz", "methods_and_checks": ["These are calculated by DFT in VASP, in HSE06, a dielectric-dependent PBE0, r²SCAN and PBEsol, all at HSE06's static structure, with no spin–orbit coupling. Even in the hybrids, a small isotropic part can be off by tens of per cent or more for that reason, as each record's tests on radicals show. Each cell has one k-point. For the same spin density a coupling goes as 1/S. Against measured couplings, HSE06's median error in size was 7% for nuclei other than transition-metal guests' own, which passed our check, and 39% for those, which missed it: d³ and d⁵ ions were too small, and the d⁷ and d⁸ ions of Co, Ni and Cu too large."], "members": [{"member": "Ga_As, S = 1", "note": "another state is close", "HSE06": 195.0, "DD-PBE0": 176.0, "r²SCAN": 175.0, "PBEsol": 167.0}, {"member": "H_i, S = 1/2", "note": "never the lowest charge", "HSE06": 601.0, "DD-PBE0": 566.0, "r²SCAN": 593.0, "PBEsol": 563.0}, {"member": "O_As, S = 1/2", "note": "never the lowest charge", "HSE06": 2753.0, "DD-PBE0": 2454.0, "r²SCAN": 2643.0, "PBEsol": 2155.0}], "agreement": {"margin": 1.0, "all methods": {"on_each_member's_sign": {"agree": 3, "disagree": 0}, "on_each_pair's_order": {"agree": 3, "disagree": 0}}, "DD-PBE0 against HSE06": {"on_each_member's_sign": {"agree": 3, "disagree": 0}, "on_each_pair's_order": {"agree": 3, "disagree": 0}, "mean_difference": -118.0, "mean_absolute_difference_as_percent_of_the_mean_size": 9.9, "mean_absolute_difference_in_changes_between_members_as_percent_of_their_mean_size": 10.9}, "r²SCAN against HSE06": {"on_each_member's_sign": {"agree": 3, "disagree": 0}, "on_each_pair's_order": {"agree": 3, "disagree": 0}, "mean_difference": -46.0, "mean_absolute_difference_as_percent_of_the_mean_size": 3.9, "mean_absolute_difference_in_changes_between_members_as_percent_of_their_mean_size": 4.0}, "PBEsol against HSE06": {"on_each_member's_sign": {"agree": 3, "disagree": 0}, "on_each_pair's_order": {"agree": 3, "disagree": 0}, "mean_difference": -221.0, "mean_absolute_difference_as_percent_of_the_mean_size": 18.7, "mean_absolute_difference_in_changes_between_members_as_percent_of_their_mean_size": 22.3}}}]}